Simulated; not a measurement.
{"material": "I4/mmm Pa(110) on I-42m Cu₂HgSiTe₄(103)", "family": "metals on semiconductors and insulators", "design": {"substrate": "Cu2HgSiTe4", "film": "Pa", "fit": 1}, "method": "One abrupt interface between two stoichiometric slabs in vacuum, at 0 K, with the film strained to the substrate. Indices are on the axes of each space group's standard setting. Each crystal was relaxed beforehand in r²SCAN+rVV10 in VASP. The learned potential PET-MAD ranked its faces and endings, and with D3 chose the arrangement, and but for magnetic metals and some other magnets set the film's thinning and inner displacements and each slab's far face, which DFT holds as they are. r²SCAN+rVV10 in our DFT code (PAW, 480 eV, dipole correction) relaxed up to 6 Å on each side of the interface, and the same atoms of each slab alone, for up to three pairs of endings. The values are those of the pair with the highest work of separation less the cost of its two cuts, which is the potential's less what the bare slabs gain in DFT. Band edges are those of the unstrained bulk crystals in HSE06, plus any spin–orbit shift from r²SCAN in VASP, lined up by the atoms' potentials in each slab's middle, and followed to the interface along any field there.", "check_against_measurements": {"summary": "The barriers were compared with published measurements on 249 pairs, whatever face was measured and with a pair's two barriers related by its measured gap, and were 0.45 eV off for electrons and 0.53 for holes (root mean square), with the largest misses on wide gaps. Their differences between two substrates under one metal beat predicting none, though for electrons only narrowly without the gaps of over 5 eV, but those between two metals on one substrate didn't: they were 0.44 eV off against 0.38, though 70% of those measured at 0.2 eV or more had the right sign. The works were compared with those of 62 pairs, mostly from liquid drops on ceramics or glass and then raised by 28% (the median by which the solid metals' calculated surface energies exceed their liquids' measured surface tensions), and were 0.76 J/m² too high on average, most of all on nitrides, SiC and diamond, and their differences were worse than predicting none (1.04 against 0.54 J/m²). The dipole is unchecked. Where two metals' barriers were calculated to differ by 0.65 eV or more, the measured difference was typically a third of that, so a ranking of metals is the calculation's, and may not hold in real contacts. The 25 electron barriers that were calculated at 0.6 eV or less, with 1.5 eV or more for holes, were 0.5 eV too low on average. About a fifth of the library was added after this comparison: most of its magnets, ordered alloys and semimetals, every crystal of over 24 atoms, and those with Pr, Nd or a noble gas. Eleven electron barriers with those metals, seven of them Cr's, were then 0.77 eV off, or 0.43 without Cr on BN, which was 2.2 eV too low. Three more were stopped unfinished.", "properties": {"electron barrier": {"bar": "missed, with an error in a change of substrate of 0.63 eV, against a bar of 0.40 and 1.31 for predicting no change", "least_change_taken_as_resolved": "0.65 eV"}, "hole barrier": {"bar": "missed, with an error in a change of substrate of 0.80 eV, against a bar of 0.40 and 1.71 for predicting no change", "least_change_taken_as_resolved": "0.8 eV"}}, "failed": {"a barrier's change between two metals on one substrate": "an error of 0.44 eV, against a bar of 0.40 and 0.38 for predicting no change", "work of separation": "an error in a change of 1.04 J/m², against a bar of 0.45 and 0.54 for predicting no change"}}, "known_limit": "Against measurements of liquid metals on crystals with a gap, this method's works of separation did worse than predicting no change. They are those of ideal, clean faces, and can be many times the measured ones, above all on diamond, SiC and nitrides. Our DFT code often warns that a k-mesh, which is shifted off Γ, lacks the crystal's symmetry. For 107 bulk crystals with that warning, the HSE06 gaps were within 0.1 eV of VASP's. Its effect on the slabs is untested.", "warnings": ["Spin–orbit coupling may close or invert Cu₂HgSiTe₄'s gap, which these edges don't allow for, so they may be out by a few tenths of an eV.", "Nothing tests how far the two crystals would react in time, or whether this interface could be grown. Other faces, endings or oxygen contents can give very different values."], "caution": "Some of these results are doubtful; see the notes after them.", "substrate": {"formula": "Cu2HgSiTe4", "space_group": "I-42m", "lattice_lengths_A": [6.121, 6.121, 11.793], "face": "(103)", "cells_in_the_ending": 1, "outer_planes_before_relaxing": "Te, Si at 0.6 Å, CuTe at 1.3 Å, Te at 1.8 Å", "on_the_relaxed_bare_face": "each element's outermost atom lies at a depth of 0.0 Å for Te, 1.2 Å for Si, 2.0 Å for Cu and 2.1 Å for Hg", "hse06_gap_eV": 0.69, "r2scan_rvv10_gap_without_spin_orbit_coupling_eV": 0.3, "spin_orbit_coupling_included": true, "bare_ionisation_energy_eV": 5.09, "bare_electron_affinity_eV": 4.39}, "film": {"formula": "Pa", "space_group": "I4/mmm", "lattice_lengths_A": [3.911, 3.911, 3.18], "face": "(110)", "cells_in_the_ending": 1, "outer_planes_before_relaxing": "Pa, Pa at 2.8 Å", "note": "The lattice lengths are the unstrained crystal's, and the bare levels the strained film's.", "bare_work_function_eV": 3.79}, "fit": "8 cells of Pa(110) on 1 of Cu₂HgSiTe₄(103), with [001] along [010], in 66.8 Å² and 96 atoms; the film is strained by −1.4% and −3.8% in the plane and +3.5% along its normal", "values": {"electron_barrier_eV": 0.28, "hole_barrier_eV": 0.41, "work_of_separation_J_per_m2": 1.51, "shortest_distance_across_A": 2.66, "interface_dipole_eV": -0.88}, "standard_errors": {}, "definitions": {"electron_barrier_eV": "The substrate's conduction edge less the Fermi level.", "hole_barrier_eV": "The Fermi level less the substrate's valence edge.", "work_of_separation_J_per_m2": "The energy to part the interface into two relaxed slabs, with the film still strained.", "shortest_distance_across_A": "The shortest distance between an atom of the substrate and one of the film.", "interface_dipole_eV": "How far joining raises the film's levels against the substrate's, from where a common vacuum level puts them."}, "search": ["the learned potential PET-MAD, with D3's dispersion, relaxed 32 placings of 2 pairs of endings, and has a work of separation of 2.34 J/m² for this one", "Cu₂HgSiTe₄ ends, before relaxing and in one cell of its face, in Te, Si at 0.6 Å, CuTe at 1.3 Å, Te at 1.8 Å"], "other_endings": ["in the same DFT with Cu₂HgSiTe₄ ending in Cu, Te at 0.4 Å, Hg at 0.8 Å, Te at 1.3 Å, which ranks 0.10 J/m² behind: electron barrier −0.01 eV, hole barrier 0.71 eV, dipole −0.46 eV and work of separation 1.41 J/m², with a bare ionisation energy of 4.96 eV for Cu₂HgSiTe₄ and Pa–Cu nearest across (its joined cell's furthest atom, of Hg, moved 1.54 Å; less sure, for charge in r²SCAN's own bands, a negative barrier, a rearranged joined cell, a rearranged bare slab, a slab that may have changed form and an unsettled relaxation)"], "bonding": "shortest distance across 2.66 Å (Pa–Si, the film's atom first); contacts within 1.17 times their covalent radii and 0.7 Å of both atoms' shortest: Pa–Si 10.5 per nm² at 2.66–3.22 Å, Pa–Cu 7.5 per nm² at 2.92–3.23 Å, Pa–Te 21.0 per nm² at 2.93–3.36 Å", "structure": {"cell_A": [[6.121, 0.0, 0.0], [-3.061, 10.912, 0.0], [0.0, 0.0, 50.4]], "symbols": "Cu Te Hg Te Cu Te Si Te Cu Te Hg Te Cu Te Si Te Cu Te Hg Te Cu Te Si Te Cu Te Hg Te Cu Te Si Te Cu Te Hg Te Cu Te Si Te Cu Te Hg Te Cu Te Si Te Cu Te Hg Te Cu Te Si Te Pa Pa Pa Pa Pa Pa Pa Pa Pa Pa Pa Pa Pa Pa Pa Pa Pa Pa Pa Pa Pa Pa Pa Pa Pa Pa Pa Pa Pa Pa Pa Pa Pa Pa Pa Pa Pa Pa Pa Pa", "substrate_atoms": 56, "positions_from_the_learned_potential_A": [[3.16, 0.35, 8.09], [1.86, 9.79, 7.31], [0.48, 7.43, 8.4], [2.04, 5.28, 7.79], [0.48, 4.05, 9.21], [1.2, 1.51, 8.91], [3.1, 10.21, 9.46], [-1.69, 8.1, 10.05], [2.83, 5.99, 10.12], [4.63, 4.17, 10.73], [3.06, 1.8, 11.07], [1.66, 10.47, 11.56], [-0.02, 8.56, 11.93], [1.4, 6.44, 12.21], [0.0, 4.41, 12.77], [1.4, 2.37, 13.36], [0.0, 0.24, 13.6], [-1.4, 9.24, 13.98], [3.06, 6.98, 14.43], [4.72, 4.72, 14.88], [3.06, 2.82, 15.26], [4.46, 0.69, 15.5], [-0.0, 9.56, 16.08], [1.4, 7.52, 16.67], [0.0, 5.39, 16.91], [1.66, 3.48, 17.29], [0.0, 1.22, 17.74], [-1.4, 9.88, 18.18], [3.06, 7.97, 18.56], [4.46, 5.84, 18.8], [3.06, 3.8, 19.39], [4.46, 1.75, 19.98], [-0.0, 10.54, 20.22], [1.66, 8.63, 20.6], [0.0, 6.37, 21.04], [1.66, 4.11, 21.49], [0.0, 2.2, 21.87], [1.4, 0.08, 22.11], [3.06, 8.95, 22.7], [-1.66, 6.9, 23.28], [3.06, 4.78, 23.52], [4.72, 2.87, 23.9], [2.96, 0.73, 24.48], [1.65, 9.34, 24.88], [-0.08, 7.47, 25.24], [1.33, 5.33, 25.24], [-0.23, 3.5, 26.09], [1.16, 1.29, 26.72], [3.18, 9.82, 26.92], [-1.39, 7.88, 27.57], [3.79, 4.89, 26.63], [4.12, 2.82, 29.18], [1.8, 1.63, 29.19], [1.65, 10.24, 29.1], [3.59, 6.78, 29.95], [0.71, 4.78, 28.64], [1.71, 8.52, 43.09], [0.18, 8.48, 40.26], [1.73, 8.46, 37.44], [0.25, 8.81, 34.22], [-0.14, 1.48, 31.37], [0.18, 5.79, 43.09], [-1.35, 5.75, 40.26], [0.2, 5.73, 37.44], [-1.29, 5.51, 34.91], [2.12, 8.92, 31.9], [3.24, 0.34, 43.09], [1.72, 0.3, 40.26], [3.26, 0.28, 37.44], [1.41, 0.12, 34.11], [-0.66, 4.36, 31.53], [-1.35, 8.52, 43.09], [3.25, 8.48, 40.26], [-1.33, 8.46, 37.44], [3.36, 8.53, 34.99], [3.27, 0.89, 31.55], [3.24, 5.79, 43.09], [1.72, 5.75, 40.26], [3.26, 5.73, 37.44], [1.58, 6.0, 34.05], [-1.31, 9.56, 30.3], [1.71, 3.06, 43.09], [0.18, 3.03, 40.26], [1.73, 3.01, 37.44], [0.74, 3.07, 34.71], [-1.61, 6.97, 32.58], [0.18, 0.34, 43.09], [4.78, 0.3, 40.26], [0.2, 0.28, 37.44], [4.63, 0.48, 34.74], [2.22, 4.24, 31.13], [4.78, 3.06, 43.09], [3.25, 3.03, 40.26], [4.79, 3.01, 37.44], [3.48, 3.06, 34.03], [0.69, 7.38, 30.05]], "relaxed_positions_A": [[3.16, 0.35, 8.09], [1.86, 9.79, 7.31], [0.48, 7.43, 8.4], [2.04, 5.28, 7.79], [0.48, 4.05, 9.21], [1.2, 1.51, 8.91], [3.1, 10.21, 9.46], [-1.69, 8.1, 10.05], [2.83, 5.99, 10.12], [4.63, 4.17, 10.73], [3.06, 1.8, 11.07], [1.66, 10.47, 11.56], [-0.02, 8.56, 11.93], [1.4, 6.44, 12.21], [0.0, 4.41, 12.77], [1.4, 2.37, 13.36], [0.0, 0.24, 13.6], [-1.4, 9.24, 13.98], [3.06, 6.98, 14.43], [4.72, 4.72, 14.88], [3.06, 2.82, 15.26], [4.46, 0.69, 15.5], [0.0, 9.56, 16.08], [1.4, 7.52, 16.67], [0.0, 5.39, 16.91], [1.66, 3.48, 17.29], [0.0, 1.22, 17.74], [-1.4, 9.88, 18.18], [3.06, 7.97, 18.56], [4.46, 5.84, 18.8], [3.06, 3.8, 19.39], [4.46, 1.75, 19.98], [0.0, 10.54, 20.22], [1.66, 8.63, 20.6], [0.0, 6.37, 21.04], [1.66, 4.11, 21.49], [0.0, 2.2, 21.87], [1.4, 0.08, 22.11], [3.06, 8.95, 22.7], [-1.66, 6.9, 23.28], [3.06, 4.78, 23.52], [4.72, 2.87, 23.9], [2.95, 0.74, 24.48], [1.62, 9.33, 24.82], [-0.04, 7.43, 25.21], [1.32, 5.26, 25.29], [-0.25, 3.42, 26.16], [1.18, 1.16, 26.79], [3.12, 9.76, 26.86], [-1.48, 7.69, 27.39], [3.76, 4.79, 26.76], [4.21, 2.63, 29.37], [1.73, 1.6, 29.34], [1.32, 10.0, 28.92], [3.53, 6.75, 30.45], [0.87, 4.45, 28.75], [1.82, 9.24, 43.01], [0.29, 9.2, 40.19], [1.84, 9.18, 37.36], [0.45, 8.5, 34.66], [-0.07, 1.48, 31.67], [0.29, 6.51, 43.01], [-1.24, 6.48, 40.19], [0.31, 6.45, 37.36], [-1.3, 5.85, 34.54], [2.3, 9.16, 31.87], [3.35, 1.06, 43.01], [1.82, 1.02, 40.19], [3.37, 1.0, 37.36], [1.74, 0.65, 34.31], [-0.83, 4.48, 31.62], [-1.24, 9.24, 43.01], [3.35, 9.2, 40.19], [-1.22, 9.18, 37.36], [3.47, 8.63, 34.7], [3.28, 0.71, 31.65], [3.35, 6.51, 43.01], [1.82, 6.48, 40.19], [3.37, 6.45, 37.36], [1.69, 6.09, 33.32], [-1.75, 9.56, 29.84], [1.82, 3.78, 43.01], [0.29, 3.75, 40.19], [1.84, 3.73, 37.36], [0.41, 3.48, 34.48], [-1.02, 7.83, 32.3], [0.29, 1.06, 43.01], [4.88, 1.02, 40.19], [0.31, 1.0, 37.36], [4.82, 0.3, 34.59], [2.26, 3.97, 31.39], [4.88, 3.78, 43.01], [3.35, 3.75, 40.19], [4.9, 3.73, 37.36], [3.48, 3.3, 34.36], [0.55, 7.13, 29.88]], "largest_force_eV_per_A": 1.494}, "notes_on_the_results": {"warnings": ["The joined cell has rearranged, moving an atom of Si in Cu₂HgSiTe₄ by 3.3 Å and an atom of Pa in Pa by 2.3 Å, and another search could end elsewhere.", "The crystals have begun to react or mix, and the values include that. These atoms have lost at least half of their shortest bonds to their own crystal, and are bonded to the other: 1 Te of Cu₂HgSiTe₄ (from Si to Pa), 1 Te of Cu₂HgSiTe₄ (from Cu to Pa), 1 Si of Cu₂HgSiTe₄ (from Te to Pa) and 1 Te of Cu₂HgSiTe₄ (from Hg to Pa).", "Relaxation hadn't settled in the joined cell (1.49 eV/Å)."]}, "run_times": ["structure search with the learned potential PET-MAD and D3 (96 atoms): 286 s on 16 vCPUs (AMD EPYC).", "r²SCAN+rVV10 potentials and edges of a bulk crystal in our DFT code (8 atoms): 10 s on 16 vCPUs (AMD EPYC).", "HSE06 band edges of a bulk crystal in our DFT code (8 atoms): 24 s on 16 vCPUs (AMD EPYC).", "r²SCAN+rVV10 relaxation of a slab in our DFT code, 7 runs (40 to 96 atoms): 1,462 to 10,010 s each on 16 vCPUs (AMD EPYC, Intel Xeon).", "r²SCAN+rVV10 single point of a slab in our DFT code, 2 runs (96 atoms): 2,254 to 6,951 s each on 60 vCPUs (Intel Xeon).", "r²SCAN+rVV10 relaxation of a slab in our DFT code, 2 runs (56 atoms): 110 to 122 s each on 16 vCPUs (AMD EPYC).", "r²SCAN+rVV10 single point of a slab in our DFT code, 2 runs (56 atoms): 88 to 153 s each on 16 vCPUs (AMD EPYC).", "r²SCAN+rVV10 single point of a slab in our DFT code (40 atoms): 604 s on 16 vCPUs (Intel Xeon)."]}